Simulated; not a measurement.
{"formula": "Rb2UO2Se2", "space_group": "C2/m", "property": "Bader charges", "method": {"name": "r²SCAN+rVV10, with Bader's analysis of the density", "program": "our DFT code", "known_error": "In our tests on over 100 crystals, our DFT code's and VASP's mean charges of an element differed by 0.01 e in the median, and by about 0.3 e at most, in perchlorates, where our DFT code's match a calculation with all the electrons."}, "notes": ["A Bader charge is not an oxidation state: in a salt it's usually smaller, and in an alloy it also counts how the atoms share the space.", "Our own script averages the atoms' charges, and gives any maximum of the density on a bond between two like atoms of a non-metal or metalloid to those atoms.", "The values leave out spin–orbit coupling.", "The remaining notes are on the crystal's structure and ground state.", "The gap in r²SCAN+rVV10 is typically 20 to 30% too narrow, by our tests.", "With spin–orbit coupling a gap in r²SCAN+rVV10 is usually too narrow, so it needn't be nearer the real one than the gap without."], "structure": {"cell": {"a": 13.059, "b": 4.236, "c": 7.732, "beta": 120.48}, "sites": [["Rb", "4i", 0.1804, 0, 0.7055], ["U", "2a", 0, 0, 0], ["O", "4i", 0.1557, 0, 0.0688], ["Se", "4i", 0.4559, 0, 0.724]], "relaxed_in": "r²SCAN+rVV10", "starting_structure": "a guess, made by putting other elements into another crystal's structure, and relaxing or resizing it with learned potentials"}, "values": {"mean_charges_e": {"Rb": 0.84, "U": 2.57, "O": -1.03, "Se": -1.09}, "mean_basin_volumes_Å3": {"Rb": 27.2, "U": 17.3, "O": 16.9, "Se": 39.4}}, "ground_state": {"method": "r²SCAN+rVV10", "program": "our DFT code", "energy_above_hull_meV_per_atom": 0, "magnetic_order": "none"}, "run_times": {"this_property": ["Our DFT code, r²SCAN+rVV10 single point with Bader charges (7 atoms, 225 k-points): 37 s on 4 vCPUs (AMD EPYC)."]}}